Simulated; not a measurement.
{"material": "amorphous Si₅₄Sr₃₁Ti₈Ta₇ oxide", "family": "silicate, aluminate and oxynitride glasses", "design": {"Al": 0, "Mg": 0, "Sr": 31, "La": 0, "Y": 0, "Sc": 0, "Ta": 7, "Ti": 8, "nitrogen": 0}, "nominal_atomic_percent": {"Si": 19.82, "Sr": 11.38, "Ti": 2.94, "Ta": 2.57, "O": 63.3}, "method": "One small cell of this glass, which a learned potential quenched from the melt. r²SCAN in the DFT code relaxed the atoms without spin, in a cell whose volume the potential had set, and HSE06 was run on the result. A gap lies between a cell's highest filled and lowest empty levels at Γ, so tail and defect states count. The formation energy is from the elements' crystals and O₂ and N₂ molecules, with no correction. The quench is many orders of magnitude faster than any real melt's, and the glass has no hydrogen or pores, so a deposited film may be denser or lighter. This composition may crystallise or unmix when it is really melted.", "check_against_measurements": "None of these values has been checked against measurements.", "atoms_in_the_cell": {"O": 50, "Si": 16, "Sr": 9, "Ta": 2, "Ti": 2}, "shows_crystalline_order": false, "formation_energy_ev_per_atom": -3.087, "r2scan_gap_ev": 3.575, "hse06_gap_ev": 4.965, "relaxation": {"converged": true, "steps": 10, "energy_change_ev": -0.152, "largest_force_left_ev_per_angstrom": 0.031}, "structure_from_the_learned_potential": {"cubic_cell_side_angstrom": 10.557, "positions_angstrom": {"O": [[7.26, 6.809, 0.49], [1.374, 3.554, 10.051], [2.688, 6.526, 2.872], [6.034, 3.045, 3.505], [0.519, 1.852, 3.782], [4.187, 8.848, 0.022], [2.865, 1.303, 5.01], [7.897, 8.934, 6.592], [2.838, 8.004, 8.387], [1.267, 0.825, 7.949], [0.476, 4.343, 2.72], [5.028, 6.933, 8.796], [2.811, 1.801, 2.353], [1.692, 10.119, 3.435], [8.755, 2.896, 3.327], [5.888, 9.297, 4.66], [3.895, 7.471, 5.008], [3.188, 4.873, 4.887], [7.377, 5.095, 2.511], [6.417, 1.896, 9.45], [3.014, 6.407, 10.532], [9.172, 6.978, 5.397], [4.737, 3.252, 0.374], [6.63, 9.226, 9.015], [9.459, 4.533, 10.112], [7.289, 2.826, 1.138], [7.916, 4.009, 6.608], [10.348, 3.394, 7.829], [9.295, 1.636, 6.383], [10.528, 8.037, 3.294], [4.787, 9.03, 6.861], [1.782, 8.458, 1.418], [7.097, 10.378, 2.666], [0.047, 9.188, 5.648], [6.825, 4.515, 9.625], [4.372, 0.32, 8.751], [3.2, 5.234, 8.018], [9.822, 1.897, 9.764], [10.154, 10.176, 1.832], [4.834, 2.489, 7.249], [8.905, 10.329, 8.537], [1.344, 6.87, 5.203], [4.7, 8.918, 2.468], [5.05, 6.289, 1.818], [6.398, 6.981, 5.85], [7.002, 7.691, 2.922], [9.72, 7.135, 10.015], [7.978, 6.549, 7.826], [6.63, 0.589, 7.241], [10.318, 3.808, 5.283]], "Si": [[2.758, 6.364, 4.511], [5.235, 8.139, 5.617], [0.74, 9.234, 2.41], [7.939, 7.317, 6.391], [6.659, 6.441, 1.941], [7.331, 3.46, 2.675], [6.257, 3.223, 10.445], [7.507, 9.887, 7.844], [2.042, 1.179, 3.61], [6.203, 9.116, 3.048], [10.553, 7.768, 4.924], [5.488, 1.358, 8.192], [3.393, 6.543, 8.908], [10.333, 3.338, 3.688], [9.296, 3.306, 6.475], [10.445, 3.396, 9.532]], "Sr": [[9.189, 0.177, 4.232], [8.266, 0.303, 0.49], [2.888, 1.675, 10.464], [0.75, 5.916, 0.974], [3.871, 4.06, 2.556], [2.355, 3.404, 6.673], [5.347, 1.314, 5.01], [5.768, 4.882, 7.384], [2.277, 9.611, 6.558]], "Ta": [[3.611, 7.704, 1.418], [8.319, 6.065, 9.666]], "Ti": [[4.763, 8.833, 8.827], [10.112, 1.107, 8.038]]}}, "structure_relaxed_by_dft": {"cubic_cell_side_angstrom": 10.557, "positions_angstrom": {"O": [[7.348, 6.844, 0.502], [1.374, 3.583, 10.031], [2.712, 6.533, 2.87], [6.018, 3.053, 3.489], [0.505, 1.885, 3.792], [4.175, 8.89, 0.03], [2.837, 1.313, 5.043], [7.908, 8.929, 6.598], [2.879, 8.023, 8.409], [1.235, 0.819, 7.989], [0.438, 4.376, 2.718], [5.055, 6.95, 8.846], [2.802, 1.805, 2.385], [1.641, 10.142, 3.474], [8.734, 2.912, 3.327], [5.84, 9.295, 4.657], [3.905, 7.414, 5.042], [3.159, 4.835, 4.854], [7.368, 5.093, 2.479], [6.449, 1.898, 9.418], [3.015, 6.433, 10.526], [9.173, 6.971, 5.379], [4.725, 3.215, 0.343], [6.649, 9.211, 9.031], [9.458, 4.554, 10.111], [7.279, 2.811, 1.134], [7.871, 3.899, 6.6], [10.325, 3.37, 7.84], [9.354, 1.621, 6.37], [10.55, 8.032, 3.292], [4.798, 9.011, 6.885], [1.803, 8.52, 1.418], [7.085, 10.38, 2.692], [0.071, 9.156, 5.659], [6.807, 4.524, 9.661], [4.379, 0.337, 8.747], [3.226, 5.258, 8.008], [9.842, 1.908, 9.796], [10.141, 10.162, 1.832], [4.843, 2.493, 7.232], [8.91, 10.338, 8.534], [1.354, 6.844, 5.204], [4.697, 8.899, 2.464], [5.079, 6.319, 1.742], [6.411, 6.986, 5.843], [6.998, 7.699, 2.915], [9.745, 7.108, 9.963], [8.0, 6.521, 7.796], [6.632, 0.572, 7.222], [10.285, 3.84, 5.281]], "Si": [[2.76, 6.339, 4.5], [5.224, 8.129, 5.633], [0.743, 9.244, 2.418], [7.95, 7.317, 6.382], [6.681, 6.452, 1.919], [7.319, 3.46, 2.663], [6.251, 3.207, 10.43], [7.511, 9.881, 7.853], [2.023, 1.191, 3.64], [6.193, 9.113, 3.058], [0.015, 7.746, 4.919], [5.501, 1.362, 8.175], [3.427, 6.556, 8.898], [10.312, 3.364, 3.69], [9.29, 3.283, 6.463], [10.443, 3.407, 9.544]], "Sr": [[9.228, 0.15, 4.243], [8.26, 0.321, 0.486], [2.857, 1.614, 10.481], [0.722, 5.927, 0.969], [3.867, 4.07, 2.505], [2.339, 3.437, 6.702], [5.317, 1.323, 4.977], [5.776, 4.866, 7.385], [2.256, 9.605, 6.617]], "Ta": [[3.612, 7.698, 1.396], [8.331, 6.071, 9.645]], "Ti": [[4.752, 8.834, 8.855], [10.102, 1.136, 8.065]]}}, "run_times": ["a learned potential's quench at 7 K/ps in LAMMPS, 4 melts to a run, 4 runs (398 to 400 atoms): 2,957 to 3,375 s each on 4 vCPUs (AMD EPYC).", "a learned potential's quench of 6 small cells in LAMMPS (79 atoms): 182 s on 4 vCPUs (AMD EPYC).", "r²SCAN relaxation, 6 runs (79 to 82 atoms): 48 to 111 s each on 16 vCPUs (AMD EPYC, Intel Xeon).", "r²SCAN single point, 6 runs (79 to 82 atoms): 6 to 14 s each on 16 vCPUs (AMD EPYC, Intel Xeon).", "HSE06 single point, 6 runs (79 to 82 atoms): 13 to 31 s each on 16 vCPUs (AMD EPYC, Intel Xeon)."]}